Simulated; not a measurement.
{"property": "how strain changes a point defect's energies", "host": "3C-SiC", "formula": "SiC", "defect": "B on a site of Si paired with P on a site of Si", "symbol": "B_Si–P_Si", "method": "Plane-wave PAW DFT, in a supercell of 256 sites with one k-point away from Γ, Gaussian smearing of 0.01 eV and no symmetry, at 0 K and without vibrations, dispersion or spin–orbit coupling. Each charge starts from its own lowest site, structure and spin, which a search of many sites, rebonded shapes and random moves had found in r²SCAN and HSE06, without strain and with an older build. HSE06 relaxed the atoms to 0.005 eV/Å without strain, and to 0.01 at each strain of the series. DD-r²SCAN and r²SCAN each moved the atoms again, without strain. Each method has its own lattice and elastic constants, and its cutoff's middle is 390 eV in HSE06, 450 eV in DD-r²SCAN and 450 eV in r²SCAN. DD-r²SCAN is a dielectric-dependent global hybrid on r²SCAN, whose 15.3% of exact exchange is the inverse of r²SCAN's optical permittivity. G₀W₀ gives only the slope of the host's gap, on r²SCAN's orbitals and lattice and among 6×6×6 k-points. Each relaxed cell was searched for lower electronic states. A strained one starts from the unstrained structure and magnetic order, so another form may come lower under strain. Dipoles come from the stress less the perfect supercell's, averaged over the defect's own symmetry.", "known_error": "Against measurements, and as a share of their mean size, HSE06 missed the volumes of 12 dopants in Si, Ge, GaAs and diamond by 20% on average, the pressure shifts of 16 levels in Si, Ge, GaAs and InP by 19%, and the traceless dipoles of 6 defects in Si and diamond by 26%, with every clear sign right. Most of those levels' shifts are largely the band's own. No other host was checked, and so no oxide or nitride.", "definitions": "Strain and stress are positive in tension. The conventional cell's a lies along x and its b in the plane of x and y, and tensors are listed as xx, yy, zz, yz, xz and xy. The elastic dipole is minus the formation energy's slope in the strain, with the atoms' chemical potentials fixed. The relaxation volume is that energy's slope in the pressure, where 1 Å³ is 6.24 meV/GPa. It's the crystal's change of volume at a fixed number of sites. An atom's listed neighbours are only its nearest, and may leave out bonds that are over about a tenth longer. Under biaxial strain the crystal is a film on the named plane with a free face, and under uniaxial stress a bar along the named direction with free sides, both by linear elasticity. Slopes are for the printed orientation under each equivalent plane or direction. The series takes at each sign the one that lowers the energy most, as if the defect could turn.", "notes": [], "host_crystal": {"space_group": "F-43m", "a_b_c_Å": {"HSE06": [4.349, 4.349, 4.349], "DD-r²SCAN": [4.344, 4.344, 4.344], "r²SCAN": [4.357, 4.357, 4.357]}, "volume_per_atom_Å3": {"HSE06": 10.28, "DD-r²SCAN": 10.25, "r²SCAN": 10.34}, "bulk_modulus_GPa": {"HSE06": 232, "DD-r²SCAN": 235, "r²SCAN": 226}, "elastic_constants_in_HSE06_GPa": {"C11": 416, "C12": 140, "C44": 259}, "band_gap_eV": {"HSE06": 2.22, "DD-r²SCAN": 2.6, "r²SCAN": 1.72}, "gap_under_pressure_meV_per_GPa": {"HSE06": -2.6, "DD-r²SCAN": -1.9, "r²SCAN": -2.8, "G₀W₀": -0.7}}, "states": [{"charge": 0, "net_spin_μB": 0, "structure_in_HSE06": {"point_group_within_0.04_Å": "m", "in_words": "One B has 4 C at 1.74 to 1.81 Å, and lies on a site of Si, which in the perfect crystal has 4 neighbours at a mean 1.88 Å. One P has 4 C at 1.81 to 1.84 Å, and lies on a site of Si, which in the perfect crystal has 4 neighbours at a mean 1.88 Å.", "nearest_atoms_Å": ["B -1.07 -1.07 -0.01", "P 1.07 1.07 0.01", "C -0.06 -2.08 -1.00", "C -2.08 -0.06 -1.00", "C -2.07 -2.07 1.02", "C -0.01 -0.01 1.00", "C 2.15 0.06 -1.04", "C 0.06 2.15 -1.04", "C 2.14 2.14 1.06"]}, "Bader_charges_and_volumes_in_HSE06": "B +1.73 e and 3.3 Å³; P +2.47 e and 6.6 Å³; the perfect host's C -2.86 e and 16.3 Å³; the perfect host's Si +2.86 e and 4.3 Å³", "elastic_dipole_eV": {"HSE06": [-13.3, -13.3, -12.9, 0.2, 0.2, 0.0], "DD-r²SCAN": [-13.1, -13.1, -12.7, 0.2, 0.2, 0.0], "r²SCAN": [-12.6, -12.6, -12.3, 0.3, 0.3, 0.1]}, "relaxation_volume_Å3": {"HSE06": -9.1, "DD-r²SCAN": -8.9, "r²SCAN": -8.9}, "slopes_of_the_formation_energy": {"meV_per_%_of_biaxial_strain": {"(0 0 1)": {"HSE06": 179, "DD-r²SCAN": 178, "r²SCAN": 173}, "(0 1 0), (1 0 0)": {"HSE06": 173, "DD-r²SCAN": 173, "r²SCAN": 168}}, "meV_per_%_of_strain_under_uniaxial_stress": {"[1 1 0], [1 -1 0]": {"HSE06": 95, "DD-r²SCAN": 95, "r²SCAN": 92}, "[1 0 -1], [0 1 -1]": {"HSE06": 93, "DD-r²SCAN": 94, "r²SCAN": 91}, "[0 1 1], [1 0 1]": {"HSE06": 89, "DD-r²SCAN": 89, "r²SCAN": 87}}}}], "agreement_of_the_methods": "Each of the defect's volumes and slopes has 3 methods. Of the 6 that aren't close to zero, they agree on every sign, and their range is a median 3% of the largest size.", "series_in_HSE06": {"hydrostatic_pressure": {"volume_change_%": [-1.5, 0.0, 1.5], "pressure_GPa": [3.59, 0.0, -3.38], "band_gap_eV": [2.214, 2.224, 2.232], "charge_0": {"change_in_formation_energy_meV": [-202, 0, 194], "mean_distance_from_B_to_its_4_nearest_C_Å": [1.752, 1.763, 1.774], "mean_distance_from_P_to_its_4_nearest_C_Å": [1.812, 1.821, 1.83]}}, "biaxial_strain_on_(0 0 1)_unless_another_is_named": {"strain_%": [-2.0, -1.0, 0.0, 1.0, 2.0], "stress_GPa": [-9.89, -4.78, 0.0, 4.47, 8.65], "volume_change_per_unit_strain": 1.33, "band_gap_eV": [2.02, 2.123, 2.224, 2.052, 1.89], "charge_0": {"plane": ["(0 0 1)", "(0 0 1)", null, "(0 1 0)", "(0 1 0)"], "change_in_formation_energy_meV": [-367, -181, 0, 171, 339], "mean_distance_from_B_to_its_4_nearest_C_Å": [1.742, 1.752, 1.763, 1.772, 1.782], "mean_distance_from_P_to_its_4_nearest_C_Å": [1.804, 1.813, 1.821, 1.829, 1.837]}}, "uniaxial_stress_along_[1 1 0]_unless_another_is_named": {"strain_%": [-1.0, 0.0, 1.0], "stress_GPa": [-5.02, 0.0, 4.76], "volume_change_per_unit_strain": 0.7, "band_gap_eV": [2.122, 2.224, 2.128], "charge_0": {"direction": ["[1 1 0]", null, "[0 1 1]"], "change_in_formation_energy_meV": [-97, 0, 88], "mean_distance_from_B_to_its_4_nearest_C_Å": [1.757, 1.763, 1.768], "mean_distance_from_P_to_its_4_nearest_C_Å": [1.817, 1.821, 1.825]}}}, "run_times": ["HSE06 relaxation and search for lower states of the perfect supercell, in the DFT code (256 atoms): 32 s on one H200.", "HSE06 relaxation and search for lower states, in the DFT code (256 atoms): 31 s on one H100.", "HSE06 relaxations and searches for lower states under strain of the perfect supercell, in the DFT code, 4 runs (256 atoms): 44 to 72 s each on one H200.", "HSE06 relaxations and searches for lower states under strain of the perfect supercell, in the DFT code (256 atoms): 48 s on one H100.", "HSE06 relaxations and searches for lower states under strain, in the DFT code (256 atoms): 158 s on one H100.", "DD-r²SCAN relaxation and search for lower states of the perfect supercell, in the DFT code (256 atoms): 35 s on one H200.", "DD-r²SCAN relaxation and search for lower states, in the DFT code (256 atoms): 36 s on one H100.", "r²SCAN relaxation and search for lower states of the perfect supercell, in the DFT code (256 atoms): 128 s on 8 vCPUs (AMD EPYC).", "r²SCAN relaxation and search for lower states, in the DFT code (256 atoms): 172 s on 8 vCPUs (AMD EPYC)."]}